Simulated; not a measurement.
{"formula": "Eu4CmS5", "space_group": "I4/mmm", "property": "magnetic ground state among collinear orders", "method": {"name": "r²SCAN", "program": "dft", "known_error": "On compounds of Ce, Yb and the actinides in our tests, it told rightly whether a magnet has a net moment or is an antiferromagnet in 29 of 41, and gave moments to 30 of 43 that have no magnetic order."}, "notes": ["The moments are spins alone, and a site's is that within a sphere whose radius is about 0.4 of its atom's shortest bond.", "A label such as Eu1 counts that element's sites, in the structure's order.", "The values with spin–orbit coupling rest on a further run, with no atom moved and the spins started along c. All the others leave it out.", "The polarisation is averaged over about 0.1 eV.", "Eu's filled 4f levels lie too high, and can add states of one spin at the Fermi level, so the polarisation may be far too large.", "Nearly all the compounds of Cm from which the hull is built are copies of like elements' compounds, so a missing competing phase is likelier than usual.", "r²SCAN puts Eu's filled 4f levels too high, which narrows the gap of a compound of divalent Eu or closes it, and its volume can be 5% too small.", "r²SCAN can choose the wrong magnetic order in a metal."], "caution": "Some of these results are doubtful; see the notes after them.", "values": {"magnetic_order": "ferrimagnetic", "kind_of_order_is_decided_in_this_method": false, "net_moment_μB_per_formula_unit": 20.88, "magnetisation_T": 0.99, "site_moments_μB": {"Eu1": 6.78, "Eu2": 6.76, "Cm": -6.7, "S2": -0.05, "S3": -0.07}, "spin_polarisation_at_fermi_level_percent": 38, "with_spin_orbit": {"sizes_of_spin_moments_μB": {"Eu": 6.73, "Cm": 6.51}, "net_spin_moment_μB_per_formula_unit": 21.01}, "without_it_on_the_same_k_points": {"sizes_of_spin_moments_μB": {"Eu": 6.77, "Cm": 6.68}, "net_spin_moment_μB_per_formula_unit": 20.96}, "list_of_orders": [{"order": "the ground state's order (spins opposed in none of the Cm–Cm pairs at 4.11 Å, none at 5.81 Å, none of the Eu1–Eu2 pairs at 4.11 Å, none of the Eu1–Eu1 pairs at 4.13 Å, none of the Eu1–Eu2 pairs at 5.84 Å and all of the Cm–Eu2 pairs at 4.10 Å)", "energy_meV_per_magnetic_atom": -8.3}, {"order": "spins opposed in none of the Cm–Cm pairs at 4.11 Å, none at 5.81 Å, half of the Eu1–Eu2 pairs at 4.11 Å, none of the Eu1–Eu1 pairs at 4.13 Å, half of the Eu1–Eu2 pairs at 5.84 Å and half of the Cm–Eu2 pairs at 4.10 Å", "energy_meV_per_magnetic_atom": -4.9}, {"order": "spins opposed in none of the Cm–Cm pairs at 4.11 Å, none at 5.81 Å, none of the Eu1–Eu2 pairs at 4.11 Å, all of the Eu1–Eu1 pairs at 4.13 Å, all of the Eu1–Eu2 pairs at 5.84 Å and half of the Cm–Eu2 pairs at 4.10 Å", "energy_meV_per_magnetic_atom": -2.3}, {"order": "spins opposed in half of the Cm–Cm pairs at 4.11 Å, all at 5.81 Å, half of the Eu1–Eu2 pairs at 4.11 Å, half of the Eu1–Eu1 pairs at 4.13 Å, none of the Eu1–Eu2 pairs at 5.84 Å and half of the Cm–Eu2 pairs at 4.10 Å", "energy_meV_per_magnetic_atom": -1.1}, {"order": "parallel spins", "energy_meV_per_magnetic_atom": 0}]}, "structure": {"cell": {"a": 4.11, "c": 29.066}, "sites": [["Eu", "4e", 0, 0, 0.1995], ["Eu", "4e", 0, 0, 0.4004], ["Cm", "2a", 0, 0, 0], ["S", "2b", 0, 0, 0.5], ["S", "4e", 0, 0, 0.0975], ["S", "4e", 0, 0, 0.3003]], "relaxed_in": "r²SCAN", "starting_structure": "a guess, made by putting other elements into another crystal's structure, with its cell estimated from like compounds, by learned potentials and a fit to DFT's volumes"}, "ground_state": {"method": "r²SCAN", "program": "dft", "energy_above_hull_meV_per_atom": 12}, "notes_on_the_results": {"notes": ["By their coarse meshes of k-points, the list's energies can be several meV off.", "The magnetic order is undecided, since the lowest states are too close to rank with confidence. One of them has a net moment of 6.8 μB per formula unit, and the values are for another. Spins are opposed in all of the Cm–Eu2 pairs at 4.10 Å and in none of the Eu1–Eu2 pairs at 4.11 Å. The pairs of Cm spins that S bridges at over 140° are Cm–S–Cm at 5.81 Å (180°).", "This is the lowest state found from 23 collinear starts. The list's distances and energies, per Eu or Cm atom, are from rougher runs with fewer k-points, on the structure relaxed from parallel spins. With the full k-points, and relaxed only where that promised a gain, this state lies 8.3 meV per Eu or Cm atom below parallel spins. Relaxing this order promised next to no gain, so its structure is the one to which the parallel start relaxed. The list leaves out further states, from −0.1 up.", "Spin–orbit coupling takes the ground state's density of states at the Fermi level from 0.25 to 0.37 per eV per atom."]}}